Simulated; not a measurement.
{"formula": "Ag2Nb2(P2O7)3", "space_group": "P6_3/m", "property": "Bader charges", "method": {"name": "r²SCAN, with Bader's analysis of the density", "program": "our DFT code", "known_error": "In our tests on over 100 crystals, our DFT code's and VASP's mean charges of an element differed by 0.01 e in the median, and by about 0.3 e at most, in perchlorates, where our DFT code's match a calculation with all the electrons."}, "notes": ["Sites are numbered by element in the order of the structure's list, and are given only where an element's atoms differ by 0.05 e or more.", "A Bader charge is not an oxidation state: in a salt it's usually smaller, and in an alloy it also counts how the atoms share the space.", "Our own script averages the atoms' charges, and gives any maximum of the density on a bond between two like atoms of a non-metal or metalloid to those atoms.", "The remaining notes are on the crystal's structure and ground state.", "r²SCAN puts Cu's and Ag's filled d levels too high, so such a compound's gap is typically 0.8 to 1.5 eV too narrow, and can close."], "values": {"mean_charges_e": {"Ag": 0.79, "Nb": 3.03, "P": 3.88, "O": -1.47}, "charges_of_unlike_sites_e": {"O1": -1.59, "O2": -1.5, "O3": -1.44, "O4": -1.42}, "mean_basin_volumes_Å3": {"Ag": 19.4, "Nb": 8.9, "P": 2.9, "O": 16.5}}, "structure": {"cell": {"a": 9.076, "c": 12.809}, "sites": [["Ag", "2a", 0, 0, 0.25], ["Ag", "2b", 0, 0, 0], ["Nb", "4f", "1/3", "2/3", 0.0213], ["P", "12i", 0.0201, 0.3653, 0.635], ["O", "6h", 0.4438, 0.3963, 0.25], ["O", "12i", 0.059, 0.2263, 0.6276], ["O", "12i", 0.1378, 0.5222, 0.5689], ["O", "12i", 0.1665, 0.6876, 0.1085]], "relaxed_in": "r²SCAN", "starting_structure": "a guess, made by putting other elements into another crystal's structure, and relaxing or resizing it with learned potentials"}, "ground_state": {"method": "r²SCAN", "program": "our DFT code", "energy_above_hull_meV_per_atom": 0, "magnetic_order": "none"}, "notes_on_the_results": {"notes": ["The basins leave out 8% of the cell, where the density is under 0.001 electrons per bohr³."]}, "run_times": {"this_property": ["Our DFT code, r²SCAN single point with Bader charges (62 atoms, 48 k-points): 50 s on 16 vCPUs (AMD EPYC)."]}}